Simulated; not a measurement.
{"reaction": "HfCl4 + Si(NH2)4 → Hf(NH2)Cl3 + SiCl(NH2)3", "site": "Si(NH2)4 stands for an amino group. The surface is silicon nitride.", "what": "Exchange. It breaks Hf–Cl and Si–N, and makes Hf–N and Si–Cl.", "about": "In area-selective deposition, unwanted growth often starts at a few sites or flaws of the surface that should stay bare. This is one first reaction at such a site, of a precursor, a fragment of one, an inhibitor, a co-reactant or a by-product. The second reactant is a small molecule that stands for one site of a surface, and its other groups only cap the bonds that would go on into the solid. It's free in the gas, so it lacks the solid's stiffness, crowding and neighbouring sites, and a cap that bends round and binds can set a value or a trend. Each molecule is taken as a monomer, though some dimerise, as many of Al's do. The entropies and rates are those of two free molecules, so they don't give a chance of sticking to a surface. The reaction was listed by rule, so the same pair may react faster in another way, and its molecules may never have been made. A complex may be held by a cap, and needn't be the lowest. Formulas show which atoms were joined at the start, and no multiple bonds.", "method": {"program": "PySCF 2.15.1, in Gaussian basis sets with density fitting. Elements beyond Kr have scalar-relativistic core potentials, and lighter ones no relativity.", "search": "The learned potential OrbMol-v2 searched each molecule's shapes, conformers and spins. It sought the path from random guesses with the bonds half made, and by drawing the free molecules together, and followed each saddle down on both sides. Isomers of one complex are taken to interconvert freely.", "structures": "The lowest few forms of each molecule and the lowest path's saddles were relaxed in ωB97X-D3(BJ), in def2-TZVP with def2-SVP on C and H. So were that path's intermediates, and the reactants' complex and the deepest one where the potential binds them by over 34 kJ/mol, in one whole spin. That functional also gave the harmonic vibrations (by finite differences), the dipoles, the Mayer bond orders and the Hirshfeld charges, whose free atoms are spherical, spin-restricted Hartree–Fock ones.", "energies": "Single points on those structures in def2-TZVPD, with no counterpoise correction. ωB97M-V is the main method, and each molecule has the spin that is lowest in it. Open shells are unrestricted, and so is a singlet saddle, pair's complex or molecule with a partly filled d shell, where ωB97X-D3(BJ) finds that lower. Those states were tested for stability only in that functional, from which the others start. The d⁰ molecules of Cr, Ru and Os were tested too, unless a doubt says otherwise, but are taken as open shells only where all four functionals prefer that by 8 kJ/mol or more, since exact exchange favours it. Other singlet molecules are restricted and untested. r²SCAN has no exact exchange, and usually puts barriers too low. Spin–orbit coupling is left out, but for the levels of free O, OH and halogen atoms, which are from separate first-order PBE0 runs in our DFT code.", "CCSD(T)": "On restricted Hartree–Fock orbitals with a frozen core, in def2-TZVPP, plus MP2's change on going to def2-QZVPP. It isn't extrapolated to a complete basis. Transition metals' outer s and p shells, and the d shells of Ga to Br and In to I, are correlated in these valence bases with no counterpoise correction, which overbinds their saddles and complexes (by up to 26 kJ/mol, or 39%, in a few tests in MP2).", "thermal_terms": "Ideal gases at 1 bar, of rigid rotors with unscaled harmonic vibrations, each in one conformer. The entropy of modes under about 100 cm⁻¹ is damped by Grimme's formula. All the methods share these terms.", "rates": "Transition-state theory from the free reactants over each saddle, with Eckart's tunnelling. That is in series with their meeting, as hard spheres 5 Å across, and with the products' parting, by detailed balance with such a meeting (or for a single product, with its falling apart at kT/h). They're forward rates, in the limit of high pressure, with any complex in a steady state. An error of 10 kJ/mol changes one eightfold at 300 °C. The shared entropies' error can be tenfold too, and isn't in the spread."}, "known_errors": ["Against measurements on small molecules, ωB97M-V missed three of our five marks. Its reaction enthalpies are off by 7 kJ/mol on average (8%) in 27 cases with no transition metal, which passed, and by 20 (24%) in 14 with one, which missed. Its 16 rates of abstraction are off threefold on average, which passed. Its 12 other rates are off twentyfold, and their changes between like cases by 106%, which missed. The worst are its only two of transition metals: Ti(NMe2)4 with NH3 is ten million times too slow, for no known reason, and Fe(CO)4 with H2, which changes spin, 20,000 times too fast. Its 20 activation energies are off by 7 kJ/mol (42%), which missed. In that order CCSD(T), which lacks that Ti case, is off by 6%, 16%, elevenfold, eightfold and 21%. Four more cases have no calculated rate. Nearly all the rates are of silanes and germanes, and none is of Mo, W, Ru, Rh or Ir, nor of an exchange between centres, a silylation, an addition to an oxo or a transfer of O.", "In 47 random cases with a rate, most of them small, a separate search from other random starts gave one over ten times higher in 1 (2%), by 300,000 times, and over ten times lower in 2.", "DFT refines only the potential's lowest saddle for a stage, unless that fails. ", "No site's model was checked against a measurement on a surface. So a small difference between two sites may be chance."], "molecules": {"HfCl4": {"spin": "singlet", "reacting_bonds": ["Hf–Cl 2.31 Å, order 1.17"], "charges_e": ["Hf +0.66"], "dipole_D": 0.0, "symmetry_number": 12}, "Si(NH2)4": {"spin": "singlet", "reacting_bonds": ["Si–N 1.72 Å, order 1.18"], "charges_e": ["Si +0.46"], "dipole_D": 0.01, "symmetry_number": 4}, "Hf(NH2)Cl3": {"spin": "singlet", "reacting_bonds": ["Hf–N 2.00 Å, order 1.21"], "charges_e": ["Hf +0.70"], "dipole_D": 2.76, "symmetry_number": 1}, "SiCl(NH2)3": {"spin": "singlet", "reacting_bonds": ["Si–Cl 2.07 Å, order 1.10"], "charges_e": ["Si +0.44"], "dipole_D": 2.49, "symmetry_number": 1}}, "reaction_enthalpy_at_298_K_kJ_mol": {"ωB97M-V": 33.0, "PW6B95-D3(BJ)": 35.3, "PBE0-D3(BJ)": 33.3, "r²SCAN-D4": 35.3, "CCSD(T)": 36.6, "range": "3.6 kJ/mol, 10% of their mean size", "signs": "agree"}, "of_which_zero_point_kJ_mol": -6.1, "reaction_entropy_at_298_K_J_mol_K": 62.8, "ωB97M-V_reaction_free_energy_at_1_bar_kJ_mol": {"100 °C": 9.7, "200 °C": 3.4, "300 °C": -2.8, "400 °C": -9.1}, "paths": [{"whole_spin": "singlet", "tries": 224, "path": "The lowest found. A lower one may exist.", "stages": [{"imaginary_mode_cm-1": "100i", "enthalpy_over_the_free_reactants_at_298_K_kJ_mol": {"ωB97M-V": -27.7, "PW6B95-D3(BJ)": -30.5, "PBE0-D3(BJ)": -29.3, "r²SCAN-D4": -19.4, "range": "11.1 kJ/mol, 42% of their mean size", "signs": "agree"}, "of_which_zero_point_kJ_mol": 15.6, "entropy_at_298_K_J_mol_K": -194.3, "parting": ["Hf–Cl 3.50 Å, order 0.11", "Si–N 1.81 Å, order 0.92"], "forming": ["Hf–N 2.27 Å, order 0.59", "Si–Cl 2.34 Å, order 0.75"], "other_bonds_between_the_two": ["Hf–N 2.30 Å, order 0.52"], "charge_on_the_first_reactants_atoms_e": -0.23, "structure_Å": "Hf 0.00 0.00 0.00; Cl 2.11 -0.62 0.73; Cl -1.25 0.63 1.88; Cl -0.99 -2.11 -0.42; Cl 2.01 1.35 -2.53; N 0.05 3.33 -3.23; H 0.87 3.40 -3.81; H -0.67 4.01 -3.42; Si -0.11 2.18 -2.00; N -0.56 0.43 -2.16; H -1.54 0.22 -2.28; H -0.01 -0.12 -2.81; N 0.56 2.20 -0.33; H 1.56 2.36 -0.27; H 0.06 2.78 0.34; N -1.74 2.51 -1.36; H -1.89 3.34 -0.81; H -2.53 2.41 -1.98"}], "lowest_complexes_found": [{"what": "the reactants' complex", "enthalpy_over_the_free_reactants_at_298_K_kJ_mol": {"ωB97M-V": -161.9, "PW6B95-D3(BJ)": -157.5, "PBE0-D3(BJ)": -155.6, "r²SCAN-D4": -148.3, "range": "13.6 kJ/mol, 9% of their mean size", "signs": "agree"}, "entropy_at_298_K_J_mol_K": -174.3, "parting": ["Hf–Cl 2.43 Å, order 0.90", "Si–N 1.77 Å, order 0.99"], "forming": ["Hf–N 2.36 Å, order 0.43", "Si–Cl 3.45 Å, order 0.05"], "other_bonds_between_the_two": ["Hf–N 2.36 Å, order 0.43"], "charge_on_the_first_reactants_atoms_e": -0.43}]}], "rates": {"°C": [100, 200, 300, 400], "log10_rate_constant_cm3_per_molecule_and_s": {"ωB97M-V": [-12.8, -13.5, -13.9, -14.2], "PW6B95-D3(BJ)": [-12.4, -13.2, -13.7, -14.0], "PBE0-D3(BJ)": [-12.5, -13.3, -13.8, -14.1], "r²SCAN-D4": [-13.9, -14.4, -14.7, -14.9], "range": [1.5, 1.2, 1.0, 0.9]}, "ωB97M-V_log10_chance_per_collision": [-3.2, -3.9, -4.4, -4.8], "ωB97M-V_limited_at_300_°C_by": "a saddle", "ωB97M-V_tunnelling_factor_at_the_highest_saddle": [1.0, 1.0, 1.0, 1.0]}, "doubts": ["Some of these results are doubtful; see the notes after them."], "notes_on_the_results": {"doubts": ["The pair has a bound form at -162 kJ/mol in ωB97M-V, far under both the free reactants and the products. Unless only a cap holds that, the molecule may stay on the site instead, or react in another way.", "The highest saddle is also held by another of the model's groups (Hf–N 2.30 Å, order 0.52). Unless that is a neighbouring group of the site itself, a surface may not offer it, so the saddle may lie too low.", "Its highest saddle lies below the free reactants in electronic energy, where transition-state theory overstates the rate. No barrier was sought on the way into the complex before it.", "At 100 °C and 1 bar a complex's free energy in ωB97M-V is 96 kJ/mol under both the free reactants' and the products'. So once collisions have cooled it the pair can be held there, and the products may come far more slowly than this rate, which counts only free reactants."]}, "run_times": ["search over shapes, conformers and spins, with the learned potential OrbMol-v2, 4 runs (5 to 13 atoms): 17 to 44 s each on 4 vCPUs (AMD EPYC, Intel Xeon).", "ωB97X-D3(BJ) relaxations and vibrations, and single points in four functionals, in PySCF, 4 runs (5 to 13 atoms): 181 to 255 s each on 8 vCPUs (AMD EPYC).", "search for a reaction's path, with the learned potential OrbMol-v2, 2 runs (18 atoms): 304 to 863 s each on 16 vCPUs (AMD EPYC, Intel Xeon).", "ωB97X-D3(BJ) saddle search and vibrations, and single points in four functionals, in PySCF (18 atoms): 1,666 s on 16 vCPUs (Intel Xeon).", "ωB97X-D3(BJ) relaxation of a complex, its vibrations, and single points in four functionals, in PySCF (18 atoms): 1,846 s on 16 vCPUs (AMD EPYC).", "CCSD(T) in a triple-zeta basis, and MP2 in that and a quadruple-zeta one, in PySCF, 4 runs (5 to 13 atoms): 256 to 657 s each on 8 vCPUs (AMD EPYC)."]}